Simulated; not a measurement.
{"subject": "Diffusion of Si in place of Ta, with one Ta vacancy, along the Σ7 (21-30) twin boundary of TaN (WC type)", "series": ["Vacancies, alone or with a guest, diffusing along the Σ7 (21-30) twin boundary of TaN (WC type), in which the moving element changes", "Diffusion of Si in place of Ta, with one Ta vacancy, along grain boundaries of TaN (WC type), in which the boundary changes"], "method": "Plane-wave PAW r²SCAN, at a cutoff of 510 eV, with no spin–orbit coupling, zero-point energy, tunnelling or entropy. The periodic cell has 208 sites and one defect, 9.7 Å from its images. Its size is fixed, as are the atoms at its second boundary, 13.0 Å away. The perfect crystal's cell has 128 sites, and meshes that are about as dense. The perfect crystal's lowest form was also relaxed in r²SCAN in a cell of 432 sites. That changes its lowest energy by -0.19 eV in r²SCAN, and the segregation energies count from there. PBEsol and RPBE take r²SCAN's change. The perfect crystal's barriers are still the smaller cell's. A learned potential proposed the defect's forms and the hops between them, some of several atoms at once, within about 4.5 Å of the boundary. An optimiser of ours then relaxed on r²SCAN's forces the forms that might be lowest, and the forms and saddles of the lowest routes, aiming at 0.03 eV/Å, on 4 k-points and with a Gaussian smearing of 0.25 eV. Those runs had no spin. It passed by those of the host's hops that the potential, corrected by the case's DFT results, put about 0.3 eV or more under their route's top. Hops in which atoms pass from site to site in a ring round the cell were left out. Each relaxed hop was traced from end to end, in steps that move no atom by more than about 1 Å, so a short one may have no points but its ends and its top. No frequencies were calculated. Each energy is a single point on 23 k-points, with a search for lower electronic states, extrapolated from a smearing of 0.15 eV. There the program solves a few k-points and interpolates to the rest, and the search's trials take a coarser mesh. The other methods are such single points on r²SCAN's deciding structures, on 23 k-points, scaled to their own volume of TaN: PBEsol (480 eV, lengths × 0.9954) and RPBE (480 eV, lengths × 1.0098). Lengths, charges and moments are r²SCAN's. A route is a chain of hops that carries Si on without end, at least partly along the named direction, and its migration barrier is its highest point over that defect's lowest form. A guest and its vacancy or extra atom travel together, within about half the cell's width, so routes on which they part are left out. Of the host's atoms only Ta was sent from site to site, so forms and routes with antisites weren't sought, though any that turned up count. They could raise or lower the barrier. Each migration barrier counts from the lowest state in its own cell, so where the boundary binds the mover it can have a higher one than the crystal and still carry more.", "known_errors": "In random cases without a gap, a second search, twice as hard and on another potential, changed the easiest direction's value by 0.03 eV on average (2% of the mean value), and by over 0.1 eV in 4 of 32, and the other direction's by 0.02 eV on average (1% of the mean value), and by over 0.1 eV in 3 of 32. In tests, mostly of metals' grain boundaries, a new search in a cell of about twice the area changed the easiest direction's value by 0.15 eV on average (8% of the mean value), and by over 0.1 eV in 7 of 12, and the other direction's by 0.13 eV on average (6% of the mean value), and by over 0.1 eV in 3 of 11. One ordered boundary or interface at 0 K isn't a real one, which is more disordered and has many routes. ", "lab_check": "Too few measurements could be compared to pass or fail our migration barriers in conducting compounds. The mean error of r²SCAN was 1.56 eV for 3 loosely measured activation energies of guests in films of TiN (205% of their size, with all of ours too high). Such measurements disagree widely, and a film may have open gaps between its grains.", "clean_boundary": {"method": "r²SCAN", "crystal": "WC type", "sigma": 7, "disorientation_deg": 38.21, "energy_J_m2": 2.008, "excess_volume_A": 0.55, "work_of_separation_J_m2": 4.87, "roomiest_hole_radius_A": 2.34, "roomiest_hole_radius_in_the_bulk_A": 1.84, "repeat_in_coincidence_cells": 1, "found_by": "A search of 1,916 trials on interatomic potentials, ranked by the learned PET-MAD, varied the grains' slide, the boundary's number of atoms and its repeat, at the crystal's composition. r²SCAN relaxed the lowest candidates, and this is the lowest of those that ended soundly, or the simplest that ties with it. Another form lies within 3% of its energy.", "parted_faces": "That work of separation is to the faces that its cut leaves. "}, "doubts": ["Some of these results are doubtful; see the notes after them."], "in_the_perfect_crystal": [{"defect": "Si in place of Ta, with one Ta vacancy", "searched": {"PET-MAD": {"starts": 41, "forms": 28, "paths": 264}, "r²SCAN": {"forms": 3, "paths": 2, "further_tops_looked_at": 1}}, "forms": [{"form": "A", "Si": {"neighbours_A": {"N": [1.77, 1.77, 1.77]}, "next_atom_beyond_those_A": 3.07, "Voronoi_volume_A3": 11.8, "from_the_nearest_Ta_site_A": 1.02, "Bader_charge_e": 2.43, "moment_muB": -0.01}, "emptiest_Ta_site_before_it_was_emptied": {"neighbours_A": {"N": [2.23, 2.23, 2.23, 2.23, 2.23, 2.23]}, "next_atom_beyond_those_A": 2.88, "Voronoi_volume_A3": 10.8}, "nearest_atom_to_that_site_now_A": 1.87, "Si_to_that_A": 1.87, "over_the_lowest_form_eV": {"r²SCAN": 0.0}}, {"form": "B", "Si": {"neighbours_A": {"N": [1.73, 1.73]}, "next_atom_beyond_those_A": 2.47, "Voronoi_volume_A3": 12.4, "from_the_nearest_Ta_site_A": 1.47, "Bader_charge_e": 1.84, "moment_muB": -0.0}, "emptiest_Ta_site_before_it_was_emptied": {"neighbours_A": {"N": [2.23, 2.23, 2.23, 2.23, 2.23, 2.23]}, "next_atom_beyond_those_A": 2.88, "Voronoi_volume_A3": 10.8}, "nearest_atom_to_that_site_now_A": 1.47, "Si_to_that_A": 1.47, "over_the_lowest_form_eV": {"r²SCAN": 0.49}}], "main_hops": [{"hop": 1, "between_forms": ["B", "B"], "atoms_that_move_A": [["Ta", 3.04], ["Si", 1.56]], "Si_at_the_top": {"neighbours_A": {"N": [1.96, 1.97]}, "next_atom_beyond_those_A": 2.33, "Voronoi_volume_A3": 11.2, "Bader_charge_e": 1.13, "moment_muB": 0.0}, "top_over_its_two_ends_eV": {"r²SCAN": [3.29, 3.29]}, "top_over_the_lowest_form_eV": {"r²SCAN": 3.78}}], "lowest_route_in_any_direction": {"hops_in_a_repeat": 3, "repeat_A": 2.94, "highest_hop": 1, "migration_barrier_eV": {"r²SCAN": 3.78, "PBEsol": 3.64, "RPBE": 3.33}}}], "at_the_boundary": [{"defect": "Si in place of Ta, with one Ta vacancy", "searched": {"PET-MAD": {"starts": 168, "forms": 219, "paths": 946}, "r²SCAN": {"forms": 46, "paths": 29, "further_tops_looked_at": 23}}, "forms": [{"form": "A", "Si": {"height_A": 1.32, "neighbours_A": {"N": [1.8, 1.85]}, "next_atom_beyond_those_A": 2.82, "Voronoi_volume_A3": 15.4, "from_the_nearest_Ta_site_A": 0.14, "Bader_charge_e": 1.01, "moment_muB": 0.0}, "emptiest_Ta_site_before_it_was_emptied": {"height_A": 4.43, "neighbours_A": {"N": [2.17, 2.17, 2.22, 2.22, 2.24, 2.24]}, "next_atom_beyond_those_A": 2.88, "Voronoi_volume_A3": 10.8}, "nearest_atom_to_that_site_now_A": 2.27, "Si_to_that_A": 3.48, "over_the_lowest_form_eV": {"r²SCAN": 0.0}}, {"form": "B", "Si": {"height_A": 1.36, "neighbours_A": {"N": [1.81, 1.93]}, "next_atom_beyond_those_A": 2.86, "Voronoi_volume_A3": 15.7, "from_the_nearest_Ta_site_A": 0.07, "Bader_charge_e": 0.92}, "emptiest_Ta_site_before_it_was_emptied": {"height_A": 3.78, "neighbours_A": {"N": [2.12, 2.12, 2.22, 2.22, 2.24, 2.24]}, "next_atom_beyond_those_A": 2.88, "Voronoi_volume_A3": 10.6}, "nearest_atom_to_that_site_now_A": 2.16, "Si_to_that_A": 5.37, "over_the_lowest_form_eV": {"r²SCAN": 0.02}}, {"form": "C", "Si": {"height_A": 1.34, "neighbours_A": {"N": [1.81, 1.85]}, "next_atom_beyond_those_A": 2.89, "Voronoi_volume_A3": 15.5, "from_the_nearest_Ta_site_A": 0.09, "Bader_charge_e": 1.01, "moment_muB": -0.0}, "emptiest_Ta_site_before_it_was_emptied": {"height_A": 3.48, "neighbours_A": {"N": [2.14, 2.14, 2.15, 2.15, 2.24, 2.24]}, "next_atom_beyond_those_A": 2.88, "Voronoi_volume_A3": 10.9}, "nearest_atom_to_that_site_now_A": 2.19, "Si_to_that_A": 3.58, "over_the_lowest_form_eV": {"r²SCAN": 0.63}}, {"form": "D", "Si": {"height_A": 0.84, "neighbours_A": {"N": [1.82, 1.82]}, "next_atom_beyond_those_A": 2.59, "Voronoi_volume_A3": 14.8, "from_the_nearest_Ta_site_A": 1.72, "Bader_charge_e": 0.85, "moment_muB": 0.0}, "emptiest_Ta_site_before_it_was_emptied": {"height_A": 1.42, "neighbours_A": {"N": [1.96, 2.06]}, "next_atom_beyond_those_A": 2.88, "Voronoi_volume_A3": 17.0}, "nearest_atom_to_that_site_now_A": 1.72, "Si_to_that_A": 1.72, "host_atoms_well_off_their_sites": 1, "over_the_lowest_form_eV": {"r²SCAN": 1.31}}, {"form": "E", "Si": {"height_A": 1.22, "neighbours_A": {"N": [1.77, 1.94]}, "next_atom_beyond_those_A": 2.72, "Voronoi_volume_A3": 15.2, "from_the_nearest_Ta_site_A": 0.32, "Bader_charge_e": 0.87, "moment_muB": 0.0}, "emptiest_Ta_site_before_it_was_emptied": {"height_A": 1.42, "neighbours_A": {"N": [1.96, 2.06]}, "next_atom_beyond_those_A": 2.88, "Voronoi_volume_A3": 17.0}, "nearest_atom_to_that_site_now_A": 2.03, "Si_to_that_A": 3.13, "host_atoms_well_off_their_sites": 1, "over_the_lowest_form_eV": {"r²SCAN": 1.5}}, {"form": "F", "Si": {"height_A": 0.14, "neighbours_A": {"N": [1.78, 1.86, 1.88, 1.93, 1.99]}, "next_atom_beyond_those_A": 2.7, "Voronoi_volume_A3": 9.1, "from_the_nearest_Ta_site_A": 0.39, "Bader_charge_e": 2.99}, "emptiest_Ta_site_before_it_was_emptied": {"height_A": 0.33, "neighbours_A": {"N": [2.06, 2.08, 2.18, 2.18, 2.18]}, "next_atom_beyond_those_A": 2.88, "Voronoi_volume_A3": 12.7}, "nearest_atom_to_that_site_now_A": 2.02, "Si_to_that_A": 2.89, "over_the_lowest_form_eV": {"r²SCAN": 1.76}}, {"form": "G", "Si": {"height_A": 0.16, "neighbours_A": {"N": [1.84, 1.85, 1.86, 1.89, 1.94]}, "next_atom_beyond_those_A": 2.72, "Voronoi_volume_A3": 8.6, "from_the_nearest_Ta_site_A": 0.36, "Bader_charge_e": 3.0, "moment_muB": 0.02}, "emptiest_Ta_site_before_it_was_emptied": {"height_A": 3.48, "neighbours_A": {"N": [2.14, 2.14, 2.15, 2.15, 2.24, 2.24]}, "next_atom_beyond_those_A": 2.88, "Voronoi_volume_A3": 10.9}, "nearest_atom_to_that_site_now_A": 2.15, "Si_to_that_A": 3.99, "over_the_lowest_form_eV": {"r²SCAN": 2.48}}, {"form": "H", "Si": {"height_A": 0.66, "neighbours_A": {"N": [1.78, 1.88]}, "next_atom_beyond_those_A": 2.47, "Voronoi_volume_A3": 13.7, "from_the_nearest_Ta_site_A": 1.4, "Bader_charge_e": 0.71, "moment_muB": -0.0}, "emptiest_Ta_site_before_it_was_emptied": {"height_A": 0.33, "neighbours_A": {"N": [2.06, 2.08, 2.18, 2.18, 2.18]}, "next_atom_beyond_those_A": 2.88, "Voronoi_volume_A3": 12.7}, "nearest_atom_to_that_site_now_A": 1.68, "Si_to_that_A": 3.53, "host_atoms_well_off_their_sites": 1, "over_the_lowest_form_eV": {"r²SCAN": 2.68}}, {"form": "I", "Si": {"height_A": 0.14, "neighbours_A": {"N": [1.86, 1.87, 1.88, 1.97, 1.97]}, "next_atom_beyond_those_A": 2.73, "Voronoi_volume_A3": 9.0, "from_the_nearest_Ta_site_A": 0.33, "Bader_charge_e": 2.81, "moment_muB": 0.0}, "emptiest_Ta_site_before_it_was_emptied": {"height_A": 1.42, "neighbours_A": {"N": [1.96, 2.06]}, "next_atom_beyond_those_A": 2.88, "Voronoi_volume_A3": 17.0}, "nearest_atom_to_that_site_now_A": 2.06, "Si_to_that_A": 4.91, "host_atoms_well_off_their_sites": 1, "over_the_lowest_form_eV": {"r²SCAN": 4.26}}], "main_hops": [{"hop": 1, "between_forms": ["E", "D"], "atoms_that_move_A": [["Si", 1.84]], "Si_at_the_top": {"height_A": 0.81, "neighbours_A": {"N": [1.72]}, "next_atom_beyond_those_A": 2.48, "Voronoi_volume_A3": 16.4, "Bader_charge_e": 0.32, "moment_muB": 0.0}, "top_over_its_two_ends_eV": {"r²SCAN": [0.62, 0.81]}, "top_over_the_lowest_form_eV": {"r²SCAN": 2.11}}, {"hop": 2, "between_forms": ["E", "C"], "atoms_that_move_A": [["Ta", 2.47]], "Ta_at_the_top": {"height_A": 1.57, "neighbours_A": {"N": [1.95]}, "next_atom_beyond_those_A": 2.46, "Voronoi_volume_A3": 17.6, "Bader_charge_e": 0.95, "moment_muB": 0.0}, "top_over_its_two_ends_eV": {"r²SCAN": [2.27, 3.14]}, "top_over_the_lowest_form_eV": {"r²SCAN": 3.77}}, {"hop": 3, "between_forms": ["H", "F"], "atoms_that_move_A": [["Si", 1.77], ["Ta", 1.52]], "Si_at_the_top": {"height_A": 0.26, "neighbours_A": {"N": [1.72, 1.76, 1.79]}, "next_atom_beyond_those_A": 2.46, "Voronoi_volume_A3": 11.1, "Bader_charge_e": 2.15, "moment_muB": 0.01}, "top_over_its_two_ends_eV": {"r²SCAN": [1.42, 2.34]}, "top_over_the_lowest_form_eV": {"r²SCAN": 4.1}}, {"hop": 4, "between_forms": ["G", "I"], "atoms_that_move_A": [["Ta", 2.61]], "Ta_at_the_top": {"height_A": 1.74, "neighbours_A": {"N": [1.91, 2.15]}, "next_atom_beyond_those_A": 2.71, "Voronoi_volume_A3": 17.1, "Bader_charge_e": 1.04, "moment_muB": 0.0}, "top_over_its_two_ends_eV": {"r²SCAN": [3.19, 1.41]}, "top_over_the_lowest_form_eV": {"r²SCAN": 5.67}}, {"hop": 5, "between_forms": ["one that isn't listed", "one that isn't listed"], "atoms_that_move_A": [["Ta", 2.61]], "Ta_at_the_top": {"height_A": 0.5, "neighbours_A": {"N": [1.84]}, "next_atom_beyond_those_A": 2.66, "Voronoi_volume_A3": 17.4, "Bader_charge_e": 0.9, "moment_muB": 0.01}, "top_over_the_lowest_form_eV": {"r²SCAN": 5.67}}], "lowest_route_along_[0001]": {"hops_in_a_repeat": 5, "repeat_A": {"[0001]": 2.89, "[4-510]": 0.0}, "highest_hop": 2, "migration_barrier_eV": {"r²SCAN": 3.77, "PBEsol": 3.55, "RPBE": 3.49}}, "lowest_route_along_[4-510]": {"hops_in_a_repeat": 26, "repeat_A": {"[0001]": 0.0, "[4-510]": 7.77}, "highest_hop": 5, "migration_barrier_eV": {"r²SCAN": 5.67, "PBEsol": 5.75, "RPBE": 5.42}}}], "result": {"in the perfect crystal": {"migration_barrier_eV": {"r²SCAN": 3.78, "PBEsol": 3.64, "RPBE": 3.33}}, "along [0001]": {"migration_barrier_eV": {"r²SCAN": 3.77, "PBEsol": 3.55, "RPBE": 3.49}}, "along [4-510]": {"migration_barrier_eV": {"r²SCAN": 5.67, "PBEsol": 5.75, "RPBE": 5.42}}, "segregation_energy_eV_negative_if_bound": {"r²SCAN": -1.63, "PBEsol": -1.5, "RPBE": -1.38}, "easiest_top_over_the_lowest_state_in_the_perfect_crystal_eV": {"r²SCAN": 2.14, "PBEsol": 2.05, "RPBE": 2.11}, "easiest_direction_less_the_perfect_crystal_eV": {"r²SCAN": -0.01, "PBEsol": -0.09, "RPBE": 0.16}, "agreement": "The methods disagree on the sign. In PBEsol the migration barrier is lower along the boundary. In RPBE the migration barrier is higher along the boundary. In r²SCAN the difference is within 0.05 eV of zero. They span 0.25 eV, or 156% of the largest.", "with_the_segregation_energy_counted": {"about": "That difference plus the segregation energy is the change in the activation energy of the flux that this defect carries, while it's dilute and in equilibrium with the perfect crystal. A strongly bound one soon fills its sites, and then gains less. Another defect may carry more.", "easiest_direction_less_the_perfect_crystal_eV": {"r²SCAN": -1.64, "PBEsol": -1.59, "RPBE": -1.22}, "agreement": "The methods agree on the sign. In r²SCAN, PBEsol and RPBE that flux has a lower activation energy along the boundary. They span 0.42 eV, or 26% of the largest."}, "log10_rates": {"about": "The common logarithm of (kT/h) exp(−E/kT), per second, with that migration barrier as E. The prefactor is assumed, and entropies and correlation are left out, so it may be off by a few powers of ten. It's for a defect that is already there.", "at_100_C": {"easiest direction": {"r²SCAN": -38.0, "PBEsol": -35.1, "RPBE": -34.2, "spread": 3.8}, "perfect crystal": {"r²SCAN": -38.2, "PBEsol": -36.3, "RPBE": -32.1, "spread": 6.1}}, "at_400_C": {"easiest direction": {"r²SCAN": -15.1, "PBEsol": -13.4, "RPBE": -13.0, "spread": 2.1}, "perfect crystal": {"r²SCAN": -15.2, "PBEsol": -14.1, "RPBE": -11.8, "spread": 3.4}}}}, "structures": {"of": "Si in place of Ta, with one Ta vacancy, at the boundary, relaxed in r²SCAN", "cell_A": [[5.7695, 7.7693, 0.0], [-5.7695, 7.7693, 0.0], [0.0, 0.0, 26.0802]], "boundary_at_z_A": 13.04, "symbols": "N N N N N N N N N N N N Ta Ta Ta Ta Ta Ta Ta Ta Ta Ta Ta Ta Ta Ta Ta Ta N N N N N N N N N N N N N N N N N N N N N N N N N N N N N N N N N N N N N N N N N N N N N N N N N N N N N N N N N N N N N N N N N N N N N N N N N N N N N N N N N N N N N N N N N N N N Ta Ta Ta Ta Ta Ta Ta Ta Ta Ta Ta Ta Ta Ta Ta Ta Ta Ta Ta Ta Ta Ta Ta Ta Ta Ta Ta Ta Ta Ta Ta Ta Ta Ta Ta Ta Ta Ta Ta Ta Ta Ta Ta Ta Ta Ta Ta Ta Ta Ta Ta Ta Ta Ta Ta Ta Ta Ta Ta Ta Ta Ta Ta Ta Ta Ta Ta Ta Ta Ta Ta Ta Ta Ta Ta Ta Ta Ta Ta Ta Ta Ta Ta Ta Ta Ta Si", "lowest_form_A": [[-1.44, 12.62, 1.13], [-1.44, 9.42, 24.72], [-2.88, 11.55, 25.09], [1.44, 4.85, 1.13], [1.44, 1.65, 24.72], [0.0, 3.78, 25.09], [1.44, 12.62, 1.13], [1.44, 9.42, 24.72], [0.0, 11.55, 25.09], [4.33, 12.62, 1.13], [4.33, 9.42, 24.72], [2.88, 11.55, 25.09], [-1.44, 10.6, 0.33], [-1.44, 14.56, 1.42], [-1.44, 12.93, 24.48], [-2.88, 7.93, 25.13], [1.44, 2.83, 0.33], [1.44, 6.79, 1.42], [1.44, 5.16, 24.48], [0.0, 0.16, 25.13], [1.44, 10.6, 0.33], [1.44, 14.56, 1.42], [1.44, 12.93, 24.48], [0.0, 7.93, 25.13], [4.33, 10.6, 0.33], [4.33, 14.56, 1.42], [4.33, 12.93, 24.48], [2.88, 7.93, 25.13], [-1.44, 10.38, 2.4], [-1.44, 15.42, 3.29], [-1.44, 12.59, 4.16], [-1.44, 9.79, 5.11], [-1.44, 14.8, 6.06], [-1.44, 12.02, 7.03], [-1.44, 9.26, 8.0], [-1.44, 14.24, 8.94], [-1.44, 11.59, 9.75], [-1.44, 8.48, 10.83], [-1.44, 13.86, 11.7], [-2.88, 11.73, 12.06], [-1.47, 10.51, 14.34], [-1.46, 12.91, 15.42], [-1.39, 7.92, 16.03], [-1.4, 10.81, 17.19], [-1.46, 13.52, 18.14], [-1.4, 8.49, 19.16], [-1.46, 11.27, 20.05], [-1.45, 14.04, 21.02], [-1.45, 9.07, 21.97], [-1.44, 11.73, 22.8], [-1.44, 14.82, 23.82], [1.44, 2.61, 2.4], [1.44, 7.65, 3.29], [1.44, 4.82, 4.16], [1.44, 2.03, 5.11], [1.44, 7.03, 6.06], [1.44, 4.26, 7.03], [1.44, 1.49, 8.0], [1.44, 6.47, 8.94], [1.44, 3.81, 9.77], [1.44, 0.69, 10.79], [1.44, 6.11, 11.7], [0.01, 3.96, 12.06], [1.47, 2.89, 14.23], [1.46, 5.16, 15.44], [1.41, 0.08, 16.22], [1.4, 3.05, 17.18], [1.46, 5.76, 18.14], [1.39, 0.72, 19.17], [1.46, 3.5, 20.04], [1.45, 6.28, 21.02], [1.45, 1.3, 21.97], [1.44, 3.96, 22.8], [1.44, 7.05, 23.81], [1.44, 10.38, 2.4], [1.44, 15.42, 3.29], [1.44, 12.59, 4.16], [1.44, 9.8, 5.11], [1.44, 14.8, 6.06], [1.44, 12.02, 7.03], [1.44, 9.26, 8.0], [1.44, 14.24, 8.94], [1.44, 11.58, 9.77], [1.44, 8.47, 10.8], [1.44, 13.88, 11.68], [-0.01, 11.72, 12.06], [1.44, 10.68, 14.18], [1.47, 12.94, 15.44], [1.42, 7.92, 16.32], [1.43, 10.71, 17.2], [1.46, 13.54, 18.12], [1.43, 8.52, 19.07], [1.45, 11.29, 20.06], [1.45, 14.04, 21.02], [1.45, 9.07, 21.96], [1.44, 11.73, 22.8], [1.44, 14.82, 23.81], [4.33, 10.38, 2.4], [4.33, 15.42, 3.29], [4.33, 12.59, 4.16], [4.33, 9.8, 5.11], [4.33, 14.8, 6.06], [4.33, 12.03, 7.03], [4.33, 9.26, 8.0], [4.33, 14.24, 8.95], [4.33, 11.58, 9.77], [4.33, 8.47, 10.79], [4.33, 13.89, 11.73], [2.88, 11.74, 12.05], [4.33, 10.67, 14.17], [4.31, 12.94, 15.41], [4.35, 7.9, 16.34], [4.35, 10.72, 17.19], [4.31, 13.57, 18.1], [4.34, 8.52, 19.08], [4.32, 11.3, 20.05], [4.32, 14.05, 21.01], [4.32, 9.07, 21.97], [4.32, 11.73, 22.8], [4.32, 14.82, 23.81], [-2.88, 11.97, 2.55], [-2.88, 9.24, 3.49], [-2.88, 14.26, 4.43], [-2.88, 11.47, 5.44], [-2.88, 8.69, 6.39], [-2.89, 13.69, 7.34], [-2.89, 10.92, 8.34], [-2.88, 8.14, 9.28], [-2.89, 13.11, 10.28], [-1.45, 10.39, 11.38], [-2.88, 15.35, 12.11], [-1.45, 12.64, 13.38], [-2.88, 11.32, 15.66], [-2.88, 14.09, 16.52], [-2.88, 11.83, 18.44], [-2.88, 14.62, 19.41], [-2.88, 9.57, 20.35], [-2.88, 12.38, 21.35], [-2.88, 15.16, 22.29], [-2.88, 10.2, 23.3], [0.0, 4.2, 2.55], [0.0, 1.47, 3.49], [0.0, 6.49, 4.44], [-0.0, 3.7, 5.44], [0.0, 0.93, 6.39], [0.0, 5.93, 7.35], [-0.0, 3.15, 8.35], [-0.0, 0.37, 9.27], [0.0, 5.34, 10.29], [1.44, 2.59, 11.43], [0.03, 7.6, 12.15], [1.45, 4.92, 13.39], [1.4, 0.94, 14.43], [0.0, 3.57, 15.6], [-0.0, 6.34, 16.46], [0.13, 1.29, 17.47], [0.0, 4.08, 18.45], [0.0, 6.86, 19.41], [0.0, 1.84, 20.38], [-0.0, 4.62, 21.36], [0.0, 7.39, 22.3], [0.0, 2.43, 23.31], [0.0, 11.97, 2.55], [0.0, 9.24, 3.49], [0.0, 14.26, 4.43], [0.0, 11.47, 5.44], [0.0, 8.69, 6.39], [0.0, 13.69, 7.34], [0.0, 10.92, 8.34], [-0.0, 8.14, 9.29], [0.0, 13.11, 10.28], [1.44, 10.36, 11.45], [-0.01, 15.35, 12.12], [1.44, 12.7, 13.38], [1.47, 8.75, 14.46], [0.01, 11.33, 15.61], [0.01, 14.08, 16.51], [-0.12, 9.06, 17.46], [0.0, 11.84, 18.47], [0.0, 14.62, 19.42], [-0.0, 9.6, 20.37], [0.0, 12.38, 21.37], [-0.0, 15.16, 22.3], [0.0, 10.2, 23.31], [2.88, 11.97, 2.55], [2.88, 9.24, 3.49], [2.88, 14.26, 4.44], [2.88, 11.47, 5.44], [2.88, 8.7, 6.39], [2.88, 13.7, 7.35], [2.88, 10.92, 8.35], [2.88, 8.14, 9.28], [2.89, 13.11, 10.29], [4.33, 10.36, 11.44], [2.85, 15.36, 12.13], [4.33, 12.66, 13.37], [4.33, 8.74, 14.47], [2.88, 11.34, 15.59], [2.89, 14.16, 16.47], [2.89, 9.06, 17.46], [2.89, 11.86, 18.46], [2.88, 14.66, 19.4], [2.88, 9.62, 20.37], [2.88, 12.39, 21.36], [2.88, 15.17, 22.29], [2.88, 10.2, 23.3], [-1.36, 8.7, 14.36]], "top_of_the_easiest_route_A": [[-1.44, 12.62, 1.13], [-1.44, 9.42, 24.72], [-2.88, 11.55, 25.09], [1.44, 4.85, 1.13], [1.44, 1.65, 24.72], [0.0, 3.78, 25.09], [1.44, 12.62, 1.13], [1.44, 9.42, 24.72], [0.0, 11.55, 25.09], [4.33, 12.62, 1.13], [4.33, 9.42, 24.72], [2.88, 11.55, 25.09], [-1.44, 10.6, 0.33], [-1.44, 14.56, 1.42], [-1.44, 12.93, 24.48], [-2.88, 7.93, 25.13], [1.44, 2.83, 0.33], [1.44, 6.79, 1.42], [1.44, 5.16, 24.48], [0.0, 0.16, 25.13], [1.44, 10.6, 0.33], [1.44, 14.56, 1.42], [1.44, 12.93, 24.48], [0.0, 7.93, 25.13], [4.33, 10.6, 0.33], [4.33, 14.56, 1.42], [4.33, 12.93, 24.48], [2.88, 7.93, 25.13], [-1.44, 10.38, 2.4], [-1.43, 15.42, 3.29], [-1.43, 12.6, 4.15], [-1.43, 9.8, 5.11], [-1.42, 14.8, 6.05], [-1.42, 12.03, 7.02], [-1.42, 9.27, 7.99], [-1.42, 14.24, 8.93], [-1.42, 11.58, 9.75], [-1.39, 8.51, 10.8], [-1.4, 13.89, 11.69], [-2.83, 11.78, 12.06], [-1.43, 10.58, 14.24], [-1.45, 12.93, 15.44], [-1.43, 8.07, 16.07], [-1.44, 10.72, 17.17], [-1.48, 13.5, 18.15], [-1.47, 8.49, 19.04], [-1.46, 11.27, 20.06], [-1.46, 14.04, 21.03], [-1.45, 9.06, 21.96], [-1.45, 11.72, 22.8], [-1.45, 14.82, 23.82], [1.45, 2.61, 2.4], [1.45, 7.65, 3.29], [1.45, 4.83, 4.16], [1.46, 2.03, 5.11], [1.46, 7.03, 6.06], [1.46, 4.26, 7.04], [1.47, 1.5, 8.0], [1.47, 6.47, 8.94], [1.47, 3.77, 9.83], [1.46, 0.75, 10.8], [1.47, 6.14, 11.68], [0.01, 4.01, 12.06], [1.48, 2.99, 14.08], [1.42, 5.18, 15.46], [1.37, 0.18, 16.48], [1.44, 2.93, 17.17], [1.43, 5.75, 18.13], [1.44, 0.73, 19.1], [1.44, 3.51, 20.05], [1.43, 6.28, 21.02], [1.44, 1.3, 21.97], [1.44, 3.96, 22.8], [1.44, 7.05, 23.81], [1.45, 10.38, 2.4], [1.45, 15.42, 3.29], [1.45, 12.6, 4.15], [1.46, 9.8, 5.11], [1.46, 14.8, 6.05], [1.46, 12.03, 7.02], [1.46, 9.26, 7.99], [1.46, 14.25, 8.92], [1.47, 11.59, 9.75], [1.47, 8.48, 10.79], [1.48, 13.88, 11.6], [0.02, 11.74, 12.04], [1.47, 10.74, 14.18], [1.46, 13.11, 15.34], [1.41, 7.9, 16.29], [1.46, 10.78, 17.17], [1.35, 13.48, 18.26], [1.43, 8.52, 19.07], [1.44, 11.28, 20.06], [1.44, 14.05, 21.04], [1.43, 9.06, 21.96], [1.44, 11.72, 22.8], [1.44, 14.82, 23.82], [4.33, 10.38, 2.4], [4.34, 15.42, 3.29], [4.34, 12.6, 4.15], [4.34, 9.8, 5.11], [4.34, 14.8, 6.06], [4.35, 12.03, 7.03], [4.35, 9.26, 7.99], [4.35, 14.25, 8.94], [4.36, 11.57, 9.77], [4.36, 8.48, 10.78], [4.37, 13.91, 11.7], [2.91, 11.75, 12.04], [4.34, 10.66, 14.15], [4.39, 12.89, 15.37], [4.34, 7.88, 16.35], [4.28, 10.75, 17.18], [4.37, 13.49, 18.2], [4.3, 8.52, 19.09], [4.31, 11.28, 20.05], [4.31, 14.05, 21.02], [4.31, 9.07, 21.97], [4.32, 11.73, 22.8], [4.32, 14.82, 23.81], [-2.88, 11.97, 2.55], [-2.88, 9.24, 3.49], [-2.87, 14.26, 4.43], [-2.87, 11.48, 5.44], [-2.87, 8.7, 6.39], [-2.86, 13.7, 7.34], [-2.87, 10.93, 8.35], [-2.86, 8.16, 9.28], [-2.86, 13.11, 10.28], [-1.42, 10.41, 11.4], [-2.84, 15.37, 12.11], [-1.42, 12.69, 13.37], [-2.91, 11.3, 15.56], [-2.9, 14.08, 16.51], [-2.9, 8.99, 17.38], [-2.9, 11.82, 18.46], [-2.9, 14.61, 19.41], [-2.9, 9.59, 20.35], [-2.9, 12.38, 21.36], [-2.89, 15.16, 22.3], [-2.89, 10.19, 23.3], [0.0, 4.2, 2.55], [0.01, 1.47, 3.49], [0.01, 6.49, 4.43], [0.02, 3.71, 5.44], [0.02, 0.93, 6.39], [0.02, 5.93, 7.35], [0.03, 3.16, 8.36], [0.03, 0.38, 9.28], [0.03, 5.34, 10.29], [1.47, 2.59, 11.67], [0.07, 7.62, 12.13], [1.47, 5.0, 13.41], [0.04, 3.52, 15.53], [-0.14, 6.31, 16.48], [-0.03, 1.3, 17.48], [-0.01, 4.08, 18.47], [-0.01, 6.84, 19.4], [-0.01, 1.84, 20.38], [-0.01, 4.62, 21.37], [-0.01, 7.39, 22.29], [-0.0, 2.42, 23.31], [0.0, 11.97, 2.55], [0.01, 9.24, 3.49], [0.01, 14.26, 4.43], [0.02, 11.48, 5.43], [0.02, 8.7, 6.38], [0.02, 13.7, 7.34], [0.02, 10.92, 8.33], [0.03, 8.15, 9.27], [0.03, 13.13, 10.25], [1.47, 10.38, 11.43], [0.03, 15.37, 12.13], [1.47, 12.73, 13.31], [1.48, 8.78, 14.45], [0.02, 11.38, 15.57], [0.06, 14.06, 16.62], [-0.01, 9.08, 17.41], [-0.02, 11.83, 18.49], [-0.02, 14.6, 19.45], [-0.01, 9.6, 20.36], [-0.01, 12.38, 21.38], [-0.01, 15.16, 22.3], [-0.0, 10.19, 23.3], [2.89, 11.97, 2.55], [2.89, 9.24, 3.49], [2.9, 14.26, 4.43], [2.9, 11.48, 5.44], [2.9, 8.7, 6.38], [2.91, 13.7, 7.34], [2.91, 10.92, 8.34], [2.91, 8.15, 9.27], [2.92, 13.11, 10.26], [4.36, 10.37, 11.47], [2.89, 15.36, 12.07], [4.35, 12.7, 13.35], [4.41, 8.72, 14.47], [2.91, 11.44, 15.55], [1.84, 15.43, 14.61], [2.87, 9.07, 17.45], [2.87, 11.88, 18.48], [2.87, 14.58, 19.39], [2.87, 9.61, 20.37], [2.88, 12.39, 21.37], [2.88, 15.16, 22.29], [2.88, 10.19, 23.31], [-1.35, 8.79, 14.35]]}, "notes_on_the_results": {"doubts": ["For Si in place of Ta, with one Ta vacancy, in the perfect crystal: the final single point at its highest point in any direction is magnetic, which lowers it by 0.07 eV in r²SCAN, and it wasn't relaxed in that state."]}, "run_times": ["search for forms and paths on the learned potential PET-MAD (207 atoms): 11,540 s on 16 vCPUs (AMD EPYC).", "r²SCAN relaxations of forms, paths and saddles in the DFT code, 26 runs (207 atoms): 15 to 288 s each on one H100.", "force constants on the learned potential PET-MAD, from which DFT's optimiser starts, 23 runs (207 atoms): 73 to 511 s each on 8 vCPUs (AMD EPYC, Intel Xeon).", "search for forms and paths on the learned potential PET-MAD, 15 runs (127 to 207 atoms): 3 to 4,222 s each on 8 vCPUs (AMD EPYC, Intel Xeon).", "r²SCAN single point, with a search for lower electronic states, in the DFT code, 20 runs (127 to 432 atoms): 77 to 419 s each on one H100.", "PBEsol stresses of the perfect crystal, for its lattice, in the DFT code (2 atoms): 7 s on 16 vCPUs (AMD EPYC).", "PBEsol single point, with a search for lower electronic states, in the DFT code, 7 runs (127 to 207 atoms): 26 to 48 s each on one H100.", "RPBE stresses of the perfect crystal, for its lattice, in the DFT code (2 atoms): 10 s on 16 vCPUs (AMD EPYC).", "RPBE single point, with a search for lower electronic states, in the DFT code, 7 runs (127 to 207 atoms): 32 to 81 s each on one H100.", "r²SCAN single point, with a search for lower electronic states, in the DFT code, 2 runs (128 to 208 atoms): 491 to 4,713 s each on 16 vCPUs (AMD EPYC, AMD EPYC 9755).", "PBEsol single point, with a search for lower electronic states, in the DFT code, 2 runs (128 to 208 atoms): 308 to 1,397 s each on 16 vCPUs (AMD EPYC, Intel Xeon 6975P-C).", "RPBE single point, with a search for lower electronic states, in the DFT code, 2 runs (128 to 208 atoms): 261 to 1,373 s each on 16 vCPUs (AMD EPYC, Intel Xeon 6975P-C).", "r²SCAN relaxations of forms, paths and saddles in the DFT code, 5 runs (127 atoms): 738 to 4,443 s each on 8 vCPUs (AMD EPYC 9755).", "r²SCAN relaxation (127 atoms): 532 s on 8 vCPUs (Intel Xeon).", "r²SCAN relaxation (431 atoms): 48 s on one H100."]}